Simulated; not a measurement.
{"material": "R-3m Ca₂AsI(10-14) on Pm-3m RbAu(110)", "family": "junctions of semiconductors and insulators", "design": {"substrate": "RbAu", "film": "Ca2AsI", "fit": 1}, "method": "One abrupt interface between two stoichiometric slabs in vacuum, at 0 K, with the film strained to the substrate. Indices are on the axes of each space group's standard setting. Each crystal was relaxed beforehand in r²SCAN+rVV10 in VASP. The learned potential PET-MAD ranked its faces and endings, and with D3 chose the arrangement, and but for magnetic metals and some other magnets set the film's thinning and inner displacements and each slab's far face, which DFT holds as they are. r²SCAN+rVV10 in our DFT code (PAW, 480 eV, dipole correction) relaxed up to 6 Å on each side of the interface, and the same atoms of each slab alone, for up to three pairs of endings. The values are those of the pair with the highest work of separation less the cost of its two cuts, which is the potential's less what the bare slabs gain in DFT. Band edges are those of the unstrained bulk crystals in HSE06, plus any spin–orbit shift from r²SCAN in VASP, lined up by the atoms' potentials in each slab's middle, and followed to the interface along any field there.", "check_against_measurements": {"summary": "The valence offsets were compared with published measurements on 103 pairs, whatever face was measured, and the conduction offsets on 40, many of them derived from measured gaps. They were 0.91 and 0.93 eV off (root mean square). Half of the valence offsets were within 0.38 eV, but 19 missed by over 1 eV, and the worst by 3.9 eV. Sorted afterwards, those with a face that is said to be made neutral by a partly filled plane, or with a warning of a field, did no better than predicting no change, and those with a gap of over 6 eV were about 1.2 eV off. The work and the dipole are unchecked. About a fifth of the library was added after this comparison: most of its magnets, ordered alloys and semimetals, every crystal of over 24 atoms, and those with Pr, Nd or a noble gas.", "properties": {"valence offset": {"bar": "missed, with a mean error in a change of 0.92 eV, against a bar of 0.35 and 1.76 for predicting no change", "least_change_taken_as_resolved": "0.95 eV"}, "conduction offset": {"bar": "missed, with a mean error in a change of 0.70 eV, against a bar of 0.35 and 1.42 for predicting no change", "least_change_taken_as_resolved": "0.95 eV"}}}, "known_limit": "Our DFT code often warns that a k-mesh, which is shifted off Γ, lacks the crystal's symmetry. For 107 bulk crystals with that warning, the HSE06 gaps were within 0.1 eV of VASP's. Its effect on the slabs is untested.", "warnings": ["Nothing tests how far the two crystals would react in time, or whether this interface could be grown. Other faces, endings or oxygen contents can give very different values."], "substrate": {"formula": "RbAu", "space_group": "Pm-3m", "lattice_lengths_A": [4.047, 4.047, 4.047], "face": "(110)", "cells_in_the_ending": 1, "outer_planes_before_relaxing": "RbAu, RbAu at 2.9 Å", "on_the_relaxed_bare_face": "each element's outermost atom lies at a depth of 0.0 Å for Rb and 0.2 Å for Au", "hse06_gap_eV": 0.18, "r2scan_rvv10_gap_without_spin_orbit_coupling_eV": 0.38, "spin_orbit_coupling_included": true, "bare_ionisation_energy_eV": 2.87, "bare_electron_affinity_eV": 2.69}, "film": {"formula": "Ca2AsI", "space_group": "R-3m", "lattice_lengths_A": [4.372, 4.372, 22.211], "face": "(10-14)", "cells_in_the_ending": 1, "outer_planes_before_relaxing": "CaAsI, Ca at 0.5 Å", "on_the_relaxed_bare_face": "each element's outermost atom lies at a depth of 0.0 Å for I, 0.0 Å for Ca and 0.1 Å for As", "note": "The lattice lengths are the unstrained crystal's, and the bare levels the strained film's.", "hse06_gap_eV": 2.1, "r2scan_rvv10_gap_without_spin_orbit_coupling_eV": 1.8, "spin_orbit_coupling_included": true, "bare_ionisation_energy_eV": 4.29, "bare_electron_affinity_eV": 2.19}, "fit": "3 cells of Ca₂AsI(10-14) on 5 of RbAu(110), with [3-2-1-1] along [1-1-2], in 115.8 Å² and 152 atoms; the film is strained by +3.1% and −4.5% in the plane and +0.5% along its normal", "values": {"valence_offset_eV": -0.63, "conduction_offset_eV": 1.3, "work_of_separation_J_per_m2": 0.46, "shortest_distance_across_A": 2.95, "interface_dipole_eV": 0.79, "alignment": "straddling (type I), with the lower conduction edge in RbAu and the higher valence edge in RbAu"}, "standard_errors": {}, "definitions": {"valence_offset_eV": "The film's valence edge less the substrate's.", "conduction_offset_eV": "The film's conduction edge less the substrate's.", "work_of_separation_J_per_m2": "The energy to part the interface into two relaxed slabs, with the film still strained.", "shortest_distance_across_A": "The shortest distance between an atom of the substrate and one of the film.", "interface_dipole_eV": "How far joining raises the film's levels against the substrate's, from where a common vacuum level puts them."}, "search": ["the learned potential PET-MAD, with D3's dispersion, relaxed 32 placings, and has a work of separation of 0.49 J/m² for this one", "RbAu ends, before relaxing and in one cell of its face, in RbAu, RbAu at 2.9 Å", "Ca₂AsI ends, before relaxing and in one cell of its face, in CaAsI, Ca at 0.5 Å"], "other_endings": [], "bonding": "shortest distance across 2.95 Å (As–Au, the film's atom first); contacts within 1.17 times their covalent radii and 0.7 Å of both atoms' shortest: As–Au 0.9 per nm² at 2.95 Å, Ca–Au 5.2 per nm² at 3.02–3.33 Å, As–Rb 1.7 per nm² at 3.45–3.57 Å, Ca–Rb 3.5 per nm² at 3.50–4.32 Å, I–Rb 1.7 per nm² at 3.61–3.65 Å", "structure": {"cell_A": [[-8.093, 5.723, 0.0], [-4.047, -11.445, 0.0], [0.0, 0.0, 53.76]], "symbols": "Rb Au Rb Au Rb Au Rb Au Rb Au Rb Au Rb Au Rb Au Rb Au Rb Au Rb Au Rb Au Rb Au Rb Au Rb Au Rb Au Rb Au Rb Au Rb Au Rb Au Rb Au Rb Au Rb Au Rb Au Rb Au Rb Au Rb Au Rb Au Rb Au Rb Au Rb Au Rb Au Rb Au Rb Au Rb Au Rb Au Rb Au Rb Au Rb Au Rb Au Ca As I Ca Ca As I Ca Ca As I Ca Ca As I Ca Ca As I Ca Ca As I Ca Ca As I Ca Ca As I Ca Ca As I Ca Ca As I Ca Ca As I Ca Ca As I Ca Ca As I Ca Ca As I Ca Ca As I Ca Ca As I Ca Ca As I Ca Ca As I Ca", "substrate_atoms": 80, "positions_from_the_learned_potential_A": [[-8.1, -2.85, 7.43], [-6.08, -5.71, 7.61], [-8.1, -5.72, 10.36], [-6.07, -2.86, 10.28], [-8.09, -2.86, 13.17], [-6.07, -5.72, 13.17], [-8.09, -5.72, 16.03], [-6.07, -2.86, 16.03], [-8.09, -2.86, 18.89], [-6.07, -5.72, 18.89], [-8.09, -5.72, 21.75], [-6.07, -2.86, 21.75], [-8.17, -2.85, 24.65], [-6.17, -5.69, 24.52], [-8.19, -5.54, 27.4], [-6.12, -2.96, 27.65], [-8.1, 2.87, 7.43], [-6.08, 0.01, 7.61], [-8.1, 0.0, 10.36], [-6.07, 2.87, 10.28], [-8.09, 2.86, 13.17], [-6.07, 0.0, 13.17], [-8.09, 0.0, 16.03], [-6.07, 2.86, 16.03], [-8.09, 2.86, 18.89], [-6.07, 0.0, 18.89], [-8.09, 0.0, 21.75], [-6.07, 2.86, 21.75], [-8.01, 2.85, 24.64], [-6.05, -0.05, 24.54], [-7.87, 0.0, 27.4], [-5.34, 2.73, 27.64], [-4.05, -2.85, 7.43], [-2.03, -5.71, 7.61], [-4.05, -5.72, 10.36], [-2.03, -2.86, 10.28], [-4.05, -2.86, 13.17], [-2.02, -5.72, 13.17], [-4.05, -5.72, 16.03], [-2.02, -2.86, 16.03], [-4.05, -2.86, 18.89], [-2.02, -5.72, 18.89], [-4.05, -5.72, 21.75], [-2.02, -2.86, 21.75], [-4.04, -2.91, 24.58], [-10.03, 0.05, 24.59], [-4.09, -5.62, 27.19], [-1.94, -2.93, 27.63], [-8.1, -8.58, 7.43], [-2.03, 0.01, 7.61], [-4.05, 0.0, 10.36], [-6.07, -8.58, 10.28], [-4.05, 2.86, 13.17], [-2.02, -0.0, 13.17], [-4.05, 0.0, 16.03], [-6.07, -8.58, 16.03], [-4.05, 2.86, 18.89], [-2.02, -0.0, 18.89], [-4.05, 0.0, 21.75], [-6.07, -8.58, 21.75], [-8.03, -8.61, 24.57], [-2.0, -0.07, 24.49], [-3.93, -0.3, 27.27], [-6.33, -8.57, 27.74], [-4.05, -8.58, 7.43], [-10.12, -5.71, 7.61], [-4.05, -11.44, 10.36], [-10.12, -2.86, 10.28], [-4.05, -8.58, 13.17], [-10.12, -5.72, 13.17], [0.0, 0.0, 16.03], [-10.12, -2.86, 16.03], [-4.05, -8.58, 18.89], [-10.12, -5.72, 18.89], [0.0, 0.0, 21.75], [-10.12, -2.86, 21.75], [-4.09, -8.56, 24.66], [-10.12, -5.74, 24.55], [-0.07, -0.01, 27.34], [-10.36, -2.72, 27.65], [-7.98, -6.0, 46.28], [-10.77, -5.38, 46.26], [-4.72, 2.3, 46.33], [-5.53, -0.85, 45.99], [-10.89, -5.19, 43.35], [-5.65, -0.67, 43.11], [-7.67, 3.14, 43.07], [-4.46, 1.94, 42.9], [-5.77, -10.05, 40.23], [-4.58, 2.1, 39.99], [-10.65, -5.54, 39.99], [-7.44, 2.79, 39.74], [-4.71, 2.26, 37.09], [-7.57, 2.96, 36.84], [-5.54, -0.86, 36.85], [-10.43, -5.88, 36.6], [-7.64, -6.4, 33.97], [-10.54, -5.73, 33.75], [-4.42, 1.92, 33.7], [-1.28, 0.68, 33.41], [-10.61, -5.63, 30.96], [-1.34, 0.73, 30.47], [-7.48, 2.69, 30.7], [-4.1, 1.71, 30.27], [-7.98, 3.54, 46.28], [-2.68, -1.56, 46.26], [-8.77, 0.39, 46.33], [-9.58, -2.76, 45.99], [-2.8, -1.38, 43.35], [-9.7, -2.58, 43.11], [-3.62, -4.49, 43.07], [-8.5, 0.03, 42.9], [-5.77, -0.51, 40.23], [-8.63, 0.19, 39.99], [-2.56, -1.72, 39.99], [-3.39, -4.84, 39.74], [-8.76, 0.35, 37.09], [-3.52, -4.67, 36.84], [-9.59, -2.76, 36.85], [-2.33, -2.07, 36.6], [-7.69, 3.1, 33.95], [-2.44, -1.95, 33.66], [-8.52, -0.04, 33.89], [-5.23, -1.18, 33.42], [-2.56, -1.87, 30.7], [-5.42, -0.88, 30.46], [-3.37, -5.05, 30.67], [-8.25, -0.44, 30.87], [-3.93, -4.09, 46.28], [-6.72, -3.47, 46.26], [-4.72, -7.24, 46.33], [-5.53, -10.39, 45.99], [-6.85, -3.28, 43.35], [-5.65, -10.21, 43.11], [-7.67, -6.4, 43.07], [-4.46, -7.6, 42.9], [-9.82, -2.42, 40.23], [-4.58, -7.44, 39.99], [-6.6, -3.63, 39.99], [-7.44, -6.74, 39.74], [-4.71, -7.28, 37.09], [-7.57, -6.58, 36.84], [-1.5, 1.05, 36.85], [-6.38, -3.97, 36.6], [-3.68, -4.54, 33.95], [-6.49, -3.75, 33.66], [-4.46, -7.67, 33.73], [-9.35, -3.14, 33.46], [-6.51, -3.57, 30.68], [-9.41, -3.01, 30.45], [-7.38, -6.7, 30.76], [-4.18, -8.2, 29.97]], "relaxed_positions_A": [[-8.1, -2.85, 7.43], [-6.08, -5.71, 7.61], [-8.1, -5.72, 10.36], [-6.07, -2.86, 10.28], [-8.09, -2.86, 13.17], [-6.07, -5.72, 13.17], [-8.09, -5.72, 16.03], [-6.07, -2.86, 16.03], [-8.09, -2.86, 18.89], [-6.07, -5.72, 18.89], [-8.09, -5.72, 21.75], [-6.07, -2.86, 21.75], [-8.16, -2.85, 24.65], [-6.16, -5.69, 24.5], [-8.2, -5.53, 27.39], [-6.1, -2.95, 27.68], [-8.1, 2.87, 7.43], [-6.08, 0.01, 7.61], [-8.1, 0.0, 10.36], [-6.07, 2.87, 10.28], [-8.09, 2.86, 13.17], [-6.07, 0.0, 13.17], [-8.09, 0.0, 16.03], [-6.07, 2.86, 16.03], [-8.09, 2.86, 18.89], [-6.07, 0.0, 18.89], [-8.09, 0.0, 21.75], [-6.07, 2.86, 21.75], [-8.01, 2.86, 24.65], [-6.05, -0.04, 24.55], [-7.87, 0.01, 27.4], [-5.33, 2.73, 27.66], [-4.05, -2.85, 7.43], [-2.03, -5.71, 7.61], [-4.05, -5.72, 10.36], [-2.03, -2.86, 10.28], [-4.05, -2.86, 13.17], [-2.02, -5.72, 13.17], [-4.05, -5.72, 16.03], [-2.02, -2.86, 16.03], [-4.05, -2.86, 18.89], [-2.02, -5.72, 18.89], [-4.05, -5.72, 21.75], [-2.02, -2.86, 21.75], [-4.05, -2.91, 24.58], [-10.01, 0.06, 24.58], [-4.1, -5.62, 27.17], [-1.93, -2.95, 27.65], [-8.1, -8.58, 7.43], [-2.03, 0.01, 7.61], [-4.05, 0.0, 10.36], [-6.07, -8.58, 10.28], [-4.05, 2.86, 13.17], [-2.02, 0.0, 13.17], [-4.05, 0.0, 16.03], [-6.07, -8.58, 16.03], [-4.05, 2.86, 18.89], [-2.02, 0.0, 18.89], [-4.05, 0.0, 21.75], [-6.07, -8.58, 21.75], [-8.02, -8.6, 24.57], [-2.0, -0.07, 24.49], [-3.94, -0.31, 27.27], [-6.37, -8.54, 27.76], [-4.05, -8.58, 7.43], [-10.12, -5.71, 7.61], [-4.05, -11.44, 10.36], [-10.12, -2.86, 10.28], [-4.05, -8.58, 13.17], [-10.12, -5.72, 13.17], [0.0, 0.0, 16.03], [-10.12, -2.86, 16.03], [-4.05, -8.58, 18.89], [-10.12, -5.72, 18.89], [0.0, 0.0, 21.75], [-10.12, -2.86, 21.75], [-4.09, -8.56, 24.66], [-10.11, -5.75, 24.55], [-0.08, 0.01, 27.34], [-10.3, -2.71, 27.67], [-7.99, -6.0, 46.31], [-10.79, -5.38, 46.28], [-4.74, 2.29, 46.35], [-5.55, -0.86, 46.01], [-10.91, -5.2, 43.38], [-5.67, -0.68, 43.14], [-7.68, 3.13, 43.09], [-4.47, 1.93, 42.92], [-5.79, -10.05, 40.25], [-4.6, 2.09, 40.01], [-10.67, -5.54, 40.01], [-7.46, 2.79, 39.76], [-4.73, 2.25, 37.11], [-7.58, 2.95, 36.87], [-5.56, -0.86, 36.87], [-10.44, -5.89, 36.62], [-7.66, -6.4, 33.98], [-10.55, -5.73, 33.77], [-4.44, 1.92, 33.71], [-1.28, 0.68, 33.41], [-10.61, -5.63, 30.97], [-1.33, 0.73, 30.47], [-7.49, 2.68, 30.69], [-4.11, 1.69, 30.3], [-7.99, 3.54, 46.31], [-2.69, -1.57, 46.28], [-8.78, 0.39, 46.35], [-9.59, -2.77, 46.01], [-2.82, -1.38, 43.38], [-9.71, -2.59, 43.14], [-3.64, -4.5, 43.09], [-8.52, 0.03, 42.92], [-5.79, -0.52, 40.25], [-8.64, 0.18, 40.01], [-2.57, -1.73, 40.01], [-3.41, -4.84, 39.76], [-8.77, 0.35, 37.11], [-3.54, -4.68, 36.87], [-9.61, -2.77, 36.87], [-2.35, -2.07, 36.62], [-7.7, 3.11, 33.97], [-2.45, -1.94, 33.68], [-8.53, -0.03, 33.89], [-5.23, -1.18, 33.42], [-2.57, -1.86, 30.73], [-5.43, -0.9, 30.47], [-3.38, -5.05, 30.66], [-8.25, -0.42, 30.86], [-3.95, -4.09, 46.31], [-6.74, -3.47, 46.28], [-4.74, -7.24, 46.35], [-5.55, -10.4, 46.01], [-6.86, -3.29, 43.38], [-5.67, -10.22, 43.14], [-7.68, -6.4, 43.09], [-4.47, -7.6, 42.92], [-9.83, -2.42, 40.25], [-4.6, -7.45, 40.01], [-6.62, -3.63, 40.01], [-7.46, -6.75, 39.76], [-4.73, -7.28, 37.11], [-7.58, -6.58, 36.87], [-1.51, 1.04, 36.87], [-6.4, -3.98, 36.62], [-3.69, -4.53, 33.98], [-6.5, -3.76, 33.69], [-4.47, -7.67, 33.74], [-9.37, -3.14, 33.47], [-6.52, -3.58, 30.74], [-9.41, -3.0, 30.47], [-7.39, -6.71, 30.74], [-4.18, -8.21, 29.96]], "largest_force_eV_per_A": 0.028}, "run_times": ["structure search with the learned potential PET-MAD and D3 (152 atoms): 142 s on 16 vCPUs (AMD EPYC).", "r²SCAN+rVV10 potentials and edges of a bulk crystal in our DFT code, 2 runs (2 to 4 atoms): 3 to 8 s each on 16 vCPUs (AMD EPYC).", "HSE06 band edges of a bulk crystal in our DFT code, 2 runs (2 to 4 atoms): 4 to 9 s each on 16 vCPUs (AMD EPYC).", "r²SCAN+rVV10 relaxation of a slab in our DFT code, 3 runs (72 to 152 atoms): 34 to 319 s each on 16 vCPUs (AMD EPYC).", "r²SCAN+rVV10 single point of a slab in our DFT code, 3 runs (72 to 152 atoms): 20 to 198 s each on 16 vCPUs (AMD EPYC, Intel Xeon)."]}